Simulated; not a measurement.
{"subject": "Segregation of Ca to the Σ3 (111)[1-10] symmetric tilt boundary of Cu (fcc)", "series": ["Guests at the Σ3 (111)[1-10] symmetric tilt boundary of Cu (fcc), in which the guest changes", "Ca at the grain boundaries of Cu (fcc), in which the boundary changes", "Ca at the Σ3 (111)[1-10] symmetric tilt boundary of fcc metals, in which the host changes"], "method": "Plane-wave PAW r²SCAN, at a cutoff of 450 eV, with no spin–orbit coupling, zero-point energy or entropy. The periodic cell has 144 sites and one guest for every 0.66 nm² of the boundary, 8.8 Å from its images. Its size is fixed, and its second boundary, whose atoms are held, is 12.4 Å away. The learned potential PET-MAD proposed forms at the boundary from 15 starts. r²SCAN relaxed 2 of those forms, mostly the likeliest to be lowest. The perfect crystal, in a cell of 108 sites, was searched likewise. The starts had the guest both on sites and in holes, and an atom that it replaces goes to the perfect crystal. A guest beside a vacancy wasn't tried, and a large one may lie lower there. Relaxations ran to 0.015 eV/Å, looser than the program's default, on 6 k-points with a Gaussian smearing of 0.25 eV. Each energy is a single point on 35 k-points, at a smearing of 0.15 eV, with a search for lower electronic states, extrapolated to no smearing. In those the program solves a few k-points and interpolates to the rest, which isn't its default, and the search's trials take a coarser mesh. The other cells' meshes are about as dense. The other methods are such single points on r²SCAN's lowest structures, scaled to their own volume of Cu: PBEsol (360 eV, lengths × 0.9964) and RPBE (360 eV, lengths × 1.0269). Neighbours are an element's atoms up to 1.25 times as far as its nearest. A segregation energy is a form's energy less that of the guest's lowest form in the perfect crystal, so a negative one means that the boundary binds it. Whether the guest would dissolve or precipitate isn't tested.", "known_errors": "In our tests on 14 cases in metals, twice the area moved the lowest segregation energy by 0.04 eV on average (6% of the mean size, and at most 0.20 eV), and the change in the work of separation by 0.05 eV on average (5% of the mean size, and at most 0.39 eV). Harder searches on other potentials found a form over 0.05 eV lower, in the bulk or at the boundary, in none of 40 random cases, and on the faces in 1 of 40.", "lab_check": "This sort missed its lab check, of segregation energies in metals. Differences between guests' enthalpies in one metal were off by 0.43 eV, or 139% of their measured size. The median of three of our higher-energy boundaries stood for a polycrystal. Ours is the lowest site's energy at 0 K, while a measurement is made hot, and averages over many sites.", "clean_boundary": {"method": "r²SCAN", "crystal": "fcc", "sigma": 3, "disorientation_deg": 60.0, "energy_J_m2": 0.024, "excess_volume_A": -0.0, "work_of_separation_J_m2": 3.15, "roomiest_hole_radius_A": 1.79, "roomiest_hole_radius_in_the_bulk_A": 1.79, "repeat_in_coincidence_cells": 1, "found_by": "A search of 3,379 trials on interatomic potentials, ranked by the learned PET-MAD, varied the grains' slide, the boundary's number of atoms and its repeat, at the crystal's composition. r²SCAN relaxed the lowest candidates, and this is the lowest of those that ended soundly, or the simplest that ties with it."}, "in_the_perfect_crystal": [{"form": "in place of Cu", "r²SCAN": {"site_without_the_guest": {"neighbours": "12 Cu at a mean 2.53 Å", "Voronoi_volume_A3": 11.4}, "guest_to_neighbours_A": {"Cu": [2.67, 2.67, 2.67, 2.67, 2.67, 2.67, 2.67, 2.67, 2.67, 2.67, 2.67, 2.67]}, "guest_Voronoi_volume_A3": 13.4, "largest_move_of_the_host_A": 0.14, "guest_Bader_charge_e": 1.2}}], "at_the_boundary": [{"form": "in place of Cu, on the plane", "such_places_per_nm2": 18.06, "r²SCAN": {"site_without_the_guest": {"neighbours": "12 Cu at a mean 2.53 Å", "Voronoi_volume_A3": 11.4}, "guest_to_neighbours_A": {"Cu": [2.65, 2.65, 2.65, 2.65, 2.65, 2.65, 2.68, 2.68, 2.69, 2.69, 2.69, 2.69]}, "guest_Voronoi_volume_A3": 13.4, "largest_move_of_the_host_A": 0.17, "guest_Bader_charge_e": 1.2, "segregation_energy_eV": 0.05}}, {"form": "in place of Cu, 2.1 Å from the plane", "such_places_per_nm2": 36.13, "r²SCAN": {"site_without_the_guest": {"neighbours": "12 Cu at a mean 2.53 Å", "Voronoi_volume_A3": 11.4}, "guest_to_neighbours_A": {"Cu": [2.64, 2.64, 2.64, 2.64, 2.64, 2.64, 2.67, 2.68, 2.68, 2.68, 2.69, 2.69]}, "guest_Voronoi_volume_A3": 13.3, "largest_move_of_the_host_A": 0.17, "guest_Bader_charge_e": 1.19}}], "lowest_form": {"segregation_energy_eV": {"r²SCAN": 0.05, "PBEsol": 0.05, "RPBE": 0.04}, "agreement": "In r²SCAN, PBEsol and RPBE the value is within 0.05 eV of zero."}, "cohesion": {"method": "The cell is parted at the weakest cut that was found for the clean boundary (others may be as weak) by 13 Å of vacuum, with a dipole correction, and relaxed. The change in the work of separation is the guest's energy on the faces less that in its lowest form at the boundary (Rice and Wang's measure), so a positive one strengthens it and a negative one embrittles it. This is ideal brittle parting, with no plasticity, and it matters only as far as the guest gathers there. r²SCAN relaxed 3 of the potential's forms on the faces.", "lab_check": "This sort passed its lab check, of the sign of a guest's effect on cohesion in metals. Most of those measurements are loose, and the size of the change is unchecked.", "with_the_guest_in_its_lowest_form_on_or_just_under_either_face": {"form": "in place of Cu, 1.3 Å beyond the outermost plane of a face", "r²SCAN": {"site_without_the_guest": {"neighbours": "9 Cu at a mean 2.52 Å"}, "guest_off_that_site_A": 1.3, "guest_to_neighbours_A": {"Cu": [2.89, 2.89, 2.89, 2.89, 2.89, 2.89, 3.58, 3.58, 3.58]}, "largest_move_of_the_host_A": 0.06, "guest_Bader_charge_e": 1.38, "change_in_work_function_eV": -1.38, "segregation_energy_eV": -2.44}, "change_in_work_of_separation_eV_per_guest": {"r²SCAN": -2.5, "PBEsol": -2.43, "RPBE": -1.95}, "at_this_coverage": {"r²SCAN": {"J_m2": -0.6, "percent_of_the_clean_work": -19.1}}, "agreement": "The methods agree on the sign. In r²SCAN, PBEsol and RPBE it lowers the work of separation of the boundary. They span 0.55 eV, or 22% of the largest."}, "with_the_guest_left_where_that_cut_finds_it": "the same form"}, "structure": {"about": "The lowest form at the boundary, relaxed in r²SCAN, in Å, from the guest outwards. The boundary is normal to z.", "cell": [[7.585, -4.379, 0.0], [7.585, 4.379, 0.0], [0.0, 0.0, 24.772]], "atoms": "Ca 0.00 0.00 0.00; Cu 2.65 0.03 0.00; Cu 1.29 -2.31 0.00; Cu 1.35 2.27 0.00; Cu -1.29 -2.31 0.00; Cu -1.36 2.27 0.00; Cu -2.65 0.04 0.00; Cu -1.33 0.77 -2.20; Cu -1.33 0.77 2.20; Cu 1.34 0.76 -2.20; Cu 0.01 -1.54 -2.20; Cu 1.34 0.76 2.20; Cu 0.01 -1.54 2.20; Cu 0.00 2.87 -2.06; Cu -2.48 -1.44 -2.06; Cu 0.00 2.87 2.06; Cu -2.48 -1.44 2.06; Cu 2.49 -1.44 2.06; Cu 2.50 -1.44 -2.06; Cu 0.00 4.35 0.00; Cu -3.76 -2.17 0.00; Cu 3.76 -2.17 0.00; Cu -3.81 0.75 2.09; Cu -3.81 0.75 -2.09; Cu 3.82 0.75 -2.09; Cu 3.82 0.75 2.09; Cu 0.01 1.46 -4.19; Cu -1.26 -0.74 -4.19; Cu 0.01 1.46 4.19; Cu -1.26 -0.74 4.19; Cu 1.28 -0.74 4.19; Cu 1.28 -0.74 -4.19; Cu 5.06 0.00 0.00; Cu -5.06 0.00 0.00; Cu -2.55 1.47 -4.20; Cu -2.55 1.47 4.20; Cu 2.57 1.47 -4.20; Cu 0.01 -2.97 -4.20; Cu 2.57 1.47 4.20; Cu 0.01 -2.97 4.20; Cu -5.02 -1.45 -2.09; Cu -5.02 -1.45 2.09; Cu 5.03 -1.45 -2.09; Cu 5.03 -1.45 2.09; Cu -1.26 3.63 4.15; Cu -3.77 -0.73 4.15; Cu -1.26 3.63 -4.15; Cu -3.77 -0.73 -4.15; Cu 1.28 3.63 -4.15; Cu -2.50 -2.92 -4.15; Cu 1.28 3.63 4.15; Cu -2.50 -2.92 4.15; Cu 3.79 -0.73 4.15; Cu 2.53 -2.92 4.15; Cu 3.79 -0.73 -4.15; Cu 2.52 -2.92 -4.15; Cu 0.01 -0.01 -6.23; Cu 0.01 -0.01 6.23; Cu -6.32 0.69 2.09; Cu -6.32 0.69 -2.09; Cu 6.33 0.69 -2.09; Cu 6.33 0.69 2.09; Cu -1.25 2.18 -6.22; Cu -2.52 0.00 -6.22; Cu -1.25 2.18 6.23; Cu -2.52 -0.01 6.23; Cu 1.28 2.18 -6.22; Cu -1.25 -2.20 -6.22; Cu 1.28 2.18 6.22; Cu -1.25 -2.20 6.22; Cu 2.54 -0.01 6.22; Cu 1.28 -2.20 6.22; Cu 2.54 -0.01 -6.22; Cu 1.28 -2.20 -6.22; Cu 0.01 4.35 6.22; Cu 0.01 4.35 -6.22; Cu -3.76 -2.19 6.22; Cu -3.76 -2.19 -6.22; Cu 3.79 -2.19 6.23; Cu -3.79 2.19 -6.23; Cu -5.04 -0.01 -6.21; Cu -5.04 -0.01 6.21; Cu 5.07 -0.01 6.21; Cu 5.07 -0.01 -6.21; Cu -1.25 0.72 8.28; Cu -1.25 0.72 -8.28; Cu 1.28 0.72 8.28; Cu 0.02 -1.47 8.28; Cu 1.28 0.72 -8.28; Cu 0.02 -1.47 -8.28; Cu 0.02 2.91 -8.28; Cu -2.51 -1.47 -8.28; Cu 0.02 2.91 8.28; Cu -2.51 -1.47 8.28; Cu 2.54 -1.47 8.28; Cu 2.54 -1.47 -8.28; Cu -3.78 0.72 -8.27; Cu -2.51 2.91 -8.27; Cu -2.51 2.91 8.27; Cu -3.78 0.72 8.27; Cu 3.81 0.72 8.27; Cu 3.81 0.72 -8.27; Cu -5.04 -1.47 -8.27; Cu -5.04 -1.47 8.27; Cu -6.30 0.72 -8.27; Cu -6.30 0.72 8.27; Cu 0.02 1.45 10.33; Cu -1.24 -0.74 10.33; Cu 0.02 1.45 -10.33; Cu -1.24 -0.74 -10.33; Cu 1.29 -0.74 10.33; Cu 1.29 -0.74 -10.33; Cu 6.34 0.72 8.27; Cu 6.34 0.72 -8.27; Cu -2.51 1.45 10.33; Cu -2.51 1.45 -10.33; Cu 2.55 1.45 10.33; Cu 0.02 -2.93 10.33; Cu 2.55 1.45 -10.33; Cu 0.02 -2.93 -10.33; Cu -1.24 3.64 10.33; Cu -3.77 -0.74 10.33; Cu -1.24 3.64 -10.33; Cu -3.77 -0.74 -10.33; Cu 1.29 3.64 10.33; Cu 1.29 3.64 -10.33; Cu 3.82 -0.74 10.33; Cu 3.82 -0.74 -10.33; Cu -5.03 1.45 -10.33; Cu -5.03 1.45 10.33; Cu 5.08 1.45 10.33; Cu 5.08 1.45 -10.33; Cu 0.03 -0.02 12.39; Cu -1.23 2.17 12.39; Cu -2.50 -0.02 12.39; Cu 1.29 2.17 12.39; Cu -1.23 -2.21 12.39; Cu 1.29 -2.21 12.39; Cu 2.56 -0.02 12.39; Cu -3.76 2.17 12.39; Cu 0.03 4.36 12.39; Cu -3.76 -2.21 12.39; Cu -5.03 -0.02 12.39; Cu 5.09 -0.02 12.39"}, "run_times": ["relaxations with the learned potential PET-MAD, which propose the guest's sites, 3 runs (108 to 144 atoms): 100 to 316 s each on 16 vCPUs (AMD EPYC, Intel Xeon).", "r²SCAN relaxation, 8 runs (108 to 144 atoms): 95 to 499 s each on 8 vCPUs (AMD EPYC, AMD EPYC 9755, Intel Xeon).", "r²SCAN single point, with a search for lower electronic states, in the DFT code, 8 runs (108 to 145 atoms): 354 to 1,948 s each on 16 vCPUs (AMD EPYC, AMD EPYC 9755).", "PBEsol stresses of the perfect crystal, for its lattice, in the DFT code (1 atoms): 4 s on 16 vCPUs (AMD EPYC).", "PBEsol single point, with a search for lower electronic states, in the DFT code, 2 runs (108 atoms): 319 to 451 s each on 8 vCPUs (AMD EPYC).", "RPBE stresses of the perfect crystal, for its lattice, in the DFT code (1 atoms): 5 s on 16 vCPUs (AMD EPYC).", "RPBE single point, with a search for lower electronic states, in the DFT code, 2 runs (108 atoms): 466 s each on 8 vCPUs (AMD EPYC).", "PBEsol single point, with a search for lower electronic states, in the DFT code, 3 runs (144 atoms): 351 to 830 s each on 16 vCPUs (AMD EPYC, Intel Xeon 6975P-C).", "RPBE single point, with a search for lower electronic states, in the DFT code, 3 runs (144 atoms): 362 to 655 s each on 16 vCPUs (AMD EPYC, Intel Xeon).", "r²SCAN relaxation, 5 runs (144 to 145 atoms): 144 to 1,081 s each on 16 vCPUs (AMD EPYC, Intel Xeon).", "PBEsol single point, with a search for lower electronic states, in the DFT code (144 atoms): 35 s on one H200.", "RPBE single point, with a search for lower electronic states, in the DFT code (144 atoms): 42 s on one H200."]}